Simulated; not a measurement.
{"material": "Cmce BaB₂Se₆(001) on P-4m2 CdZnTe₂(100) [zincblende (110)]", "family": "junctions of semiconductors and insulators", "design": {"substrate": "CdZnTe2", "film": "BaB2Se6", "fit": 1}, "method": "One abrupt interface between two stoichiometric slabs in vacuum, at 0 K, with the film strained to the substrate. Indices are on the axes of each space group's standard setting. Each crystal was relaxed beforehand in r²SCAN+rVV10 in VASP. The learned potential PET-MAD ranked its faces and endings, and with D3 chose the arrangement, and but for magnetic metals and some other magnets set the film's thinning and inner displacements and each slab's far face, which DFT holds as they are. r²SCAN+rVV10 in our DFT code (PAW, 480 eV, dipole correction) relaxed up to 6 Å on each side of the interface, and the same atoms of each slab alone, for up to three pairs of endings. The values are those of the pair with the highest work of separation less the cost of its two cuts, which is the potential's less what the bare slabs gain in DFT. Band edges are those of the unstrained bulk crystals in HSE06, plus any spin–orbit shift from r²SCAN in VASP, lined up by the atoms' potentials in each slab's middle, and followed to the interface along any field there.", "check_against_measurements": {"summary": "The valence offsets were compared with published measurements on 103 pairs, whatever face was measured, and the conduction offsets on 40, many of them derived from measured gaps. They were 0.91 and 0.93 eV off (root mean square). Half of the valence offsets were within 0.38 eV, but 19 missed by over 1 eV, and the worst by 3.9 eV. Sorted afterwards, those with a face that is said to be made neutral by a partly filled plane, or with a warning of a field, did no better than predicting no change, and those with a gap of over 6 eV were about 1.2 eV off. The work and the dipole are unchecked. About a fifth of the library was added after this comparison: most of its magnets, ordered alloys and semimetals, every crystal of over 24 atoms, and those with Pr, Nd or a noble gas.", "properties": {"valence offset": {"bar": "missed, with a mean error in a change of 0.92 eV, against a bar of 0.35 and 1.76 for predicting no change", "least_change_taken_as_resolved": "0.95 eV"}, "conduction offset": {"bar": "missed, with a mean error in a change of 0.70 eV, against a bar of 0.35 and 1.42 for predicting no change", "least_change_taken_as_resolved": "0.95 eV"}}}, "warnings": ["Under this face, CdZnTe₂'s ordered cell has planes with unlike shares of Cd and Zn, where a random alloy's are alike. So its bare levels and the values belong to this ordering and ending, and needn't be the alloy's.", "CdZnTe₂ is a small ordered cell, which stands for a crystal whose mixed atoms are usually disordered. Its gap and band edges may differ from a random one's by a few tenths of an eV.", "Nothing tests how far the two crystals would react in time, or whether this interface could be grown. Other faces, endings or oxygen contents can give very different values."], "substrate": {"formula": "CdZnTe2", "space_group": "P-4m2", "lattice_lengths_A": [4.431, 4.431, 6.381], "face": "(100)", "cells_in_the_ending": 1, "outer_planes_before_relaxing": "CdTe, ZnTe at 2.2 Å", "on_the_relaxed_bare_face": "each element's outermost atom lies at a depth of 0.0 Å for Te, 0.7 Å for Cd and 2.3 Å for Zn", "hse06_gap_eV": 1.53, "r2scan_rvv10_gap_without_spin_orbit_coupling_eV": 1.36, "spin_orbit_coupling_included": true, "bare_ionisation_energy_eV": 5.32, "bare_electron_affinity_eV": 3.79}, "film": {"formula": "BaB2Se6", "space_group": "Cmce", "lattice_lengths_A": [11.283, 7.697, 10.299], "face": "(001)", "cells_in_the_ending": 1, "outer_planes_before_relaxing": "Se, Se₂ at 0.5 Å, BaB₂ at 1.4 Å, Se₂ at 2.4 Å", "on_the_relaxed_bare_face": "each element's outermost atom lies at a depth of 0.0 Å for Se, 1.4 Å for B and 1.7 Å for Ba", "note": "The lattice lengths are the unstrained crystal's, and the bare levels the strained film's.", "hse06_gap_eV": 2.59, "r2scan_rvv10_gap_without_spin_orbit_coupling_eV": 1.95, "spin_orbit_coupling_included": true, "bare_ionisation_energy_eV": 5.94, "bare_electron_affinity_eV": 3.35}, "fit": "2 cells of BaB₂Se₆(001) on 3 of CdZnTe₂(100), with [010] along [011], in 84.8 Å² and 132 atoms; the film is strained by +1.1% and −3.4% in the plane and +0.8% along its normal", "values": {"valence_offset_eV": -0.72, "conduction_offset_eV": 0.34, "work_of_separation_J_per_m2": 0.28, "shortest_distance_across_A": 2.87, "interface_dipole_eV": -0.09, "alignment": "straddling (type I), with the lower conduction edge in CdZnTe₂ and the higher valence edge in CdZnTe₂"}, "standard_errors": {}, "definitions": {"valence_offset_eV": "The film's valence edge less the substrate's.", "conduction_offset_eV": "The film's conduction edge less the substrate's.", "work_of_separation_J_per_m2": "The energy to part the interface into two relaxed slabs, with the film still strained.", "shortest_distance_across_A": "The shortest distance between an atom of the substrate and one of the film.", "interface_dipole_eV": "How far joining raises the film's levels against the substrate's, from where a common vacuum level puts them."}, "search": ["the learned potential PET-MAD, with D3's dispersion, relaxed 32 placings of 2 pairs of endings, and has a work of separation of 0.27 J/m² for this one", "CdZnTe₂ ends, before relaxing and in one cell of its face, in CdTe, ZnTe at 2.2 Å", "BaB₂Se₆ ends, before relaxing and in one cell of its face, in Se, Se₂ at 0.5 Å, BaB₂ at 1.4 Å, Se₂ at 2.4 Å", "CdZnTe₂'s indices are on its ordered cell's axes, and its (100) is the (110) face of its parent zincblende"], "other_endings": ["in the same DFT with CdZnTe₂ ending in ZnTe, CdTe at 2.2 Å, which ranks 0.06 J/m² behind: valence offset −0.51 eV, conduction offset +0.55 eV, dipole +0.01 eV and work of separation 0.22 J/m², with a bare ionisation energy of 5.42 eV for CdZnTe₂ and Se–Zn nearest across (its joined cell's furthest atom, of Zn, moved 0.74 Å)"], "bonding": "shortest distance across 2.87 Å (Se–Cd, the film's atom first); contacts within 1.17 times their covalent radii and 0.7 Å of both atoms' shortest: Se–Cd 1.2 per nm² at 2.87 Å, Ba–Te 1.2 per nm² at 3.78 Å", "structure": {"cell_A": [[4.431, 6.381, 0.0], [-8.861, 6.381, 0.0], [0.0, 0.0, 56.0]], "symbols": "Zn Te Cd Te Zn Te Cd Te Zn Te Cd Te Zn Te Cd Te Zn Te Cd Te Zn Te Cd Te Zn Te Cd Te Zn Te Cd Te Zn Te Cd Te Zn Te Cd Te Zn Te Cd Te Zn Te Cd Te Zn Te Cd Te Zn Te Cd Te Zn Te Cd Te Se Se Se Ba B B Se Se Se Se Se Se Ba B B Se Se Se Se Se Se Ba B B Se Se Se Se Se Se Ba B B Se Se Se Se Se Se Ba B B Se Se Se Se Se Se Ba B B Se Se Se Se Se Se Ba B B Se Se Se Se Se Se Ba B B Se Se Se", "substrate_atoms": 60, "positions_from_the_learned_potential_A": [[-2.22, 9.16, 8.22], [-4.43, 8.03, 7.43], [-4.43, 6.47, 9.77], [-2.22, 11.1, 9.94], [-2.22, 9.57, 12.1], [-4.43, 8.11, 12.1], [-4.43, 6.38, 14.31], [-2.22, 11.03, 14.31], [-2.22, 9.57, 16.53], [-4.43, 8.11, 16.53], [-4.43, 6.38, 18.74], [-2.22, 11.03, 18.74], [-2.22, 9.57, 20.96], [-4.43, 8.11, 20.96], [-4.43, 6.42, 23.22], [-2.2, 11.04, 23.19], [-2.23, 9.66, 25.48], [-4.41, 8.14, 25.45], [-4.4, 6.28, 27.54], [-2.18, 10.97, 27.76], [-6.65, 9.16, 8.22], [-0.0, 1.64, 7.43], [0.0, 0.09, 9.77], [2.21, 4.72, 9.94], [2.22, 3.19, 12.1], [0.0, 1.73, 12.1], [0.0, 0.0, 14.31], [2.22, 4.65, 14.31], [2.22, 3.19, 16.53], [0.0, 1.73, 16.53], [0.0, 0.0, 18.74], [2.22, 4.65, 18.74], [2.22, 3.19, 20.96], [0.0, 1.73, 20.96], [-4.43, 12.74, 23.16], [2.2, 4.63, 23.18], [-6.67, 9.53, 25.38], [-0.03, 1.67, 25.4], [-4.54, 12.37, 27.28], [2.11, 4.39, 27.67], [-2.22, 2.78, 8.22], [-0.0, 8.03, 7.43], [0.0, 6.47, 9.77], [-2.22, 4.72, 9.94], [-2.22, 3.19, 12.1], [-0.0, 8.11, 12.1], [0.0, 6.38, 14.31], [-2.22, 4.65, 14.31], [-2.22, 3.19, 16.53], [-0.0, 8.11, 16.53], [0.0, 6.38, 18.74], [-2.22, 4.65, 18.74], [-2.22, 3.19, 20.96], [-0.0, 8.11, 20.96], [0.01, 6.39, 23.16], [-2.21, 4.69, 23.11], [-2.19, 3.23, 25.29], [0.0, 8.2, 25.33], [0.06, 6.08, 27.04], [-2.19, 4.6, 27.48], [1.03, 4.57, 48.57], [-7.45, 7.77, 48.17], [-2.06, 3.88, 48.17], [-3.95, 7.03, 46.86], [-0.47, 4.6, 47.17], [1.53, 3.15, 47.17], [-0.66, 6.39, 46.23], [-5.6, 9.96, 46.22], [0.12, 3.31, 45.64], [2.21, 6.34, 43.43], [-5.02, 9.5, 42.95], [-1.32, 6.83, 42.95], [0.44, 3.8, 41.96], [-2.98, 6.26, 41.96], [-4.99, 7.72, 41.98], [-2.93, 4.47, 40.99], [-6.66, 7.17, 41.0], [-1.33, 1.25, 40.5], [0.89, 4.44, 38.25], [-7.37, 7.65, 37.76], [-2.23, 3.96, 37.76], [-3.99, 6.98, 36.78], [-0.56, 4.52, 36.77], [1.45, 3.06, 36.8], [-0.6, 6.31, 35.8], [-5.75, 10.01, 35.81], [-0.0, 3.14, 35.32], [2.25, 6.3, 33.12], [-4.86, 9.4, 32.59], [-1.35, 6.77, 32.42], [0.47, 3.75, 31.73], [-2.97, 6.1, 31.43], [-4.95, 7.67, 31.54], [-2.84, 4.26, 30.57], [-6.69, 7.23, 30.61], [-1.23, 1.21, 30.23], [-5.61, 4.57, 48.57], [-0.8, 7.77, 48.17], [-4.28, 10.26, 48.17], [2.7, 7.03, 46.86], [-2.68, 10.98, 47.17], [-0.68, 9.53, 47.17], [-7.31, 6.39, 46.23], [-3.38, 3.58, 46.22], [-2.09, 9.69, 45.64], [-4.44, 6.34, 43.43], [-2.81, 3.12, 42.95], [-7.96, 6.83, 42.95], [-1.78, 10.18, 41.96], [3.67, 6.26, 41.96], [1.66, 7.72, 41.98], [-5.14, 10.85, 40.99], [-0.02, 7.17, 41.0], [-3.54, 7.63, 40.5], [-5.76, 4.44, 38.25], [-0.72, 7.65, 37.76], [-4.44, 10.34, 37.76], [2.66, 6.98, 36.78], [-2.78, 10.9, 36.77], [-0.77, 9.44, 36.8], [-7.25, 6.31, 35.8], [-3.53, 3.63, 35.81], [-2.22, 9.52, 35.32], [-4.41, 6.23, 32.92], [-2.91, 3.04, 32.62], [-7.86, 6.8, 32.63], [-1.75, 10.14, 31.4], [3.74, 6.22, 31.69], [1.69, 7.65, 31.65], [-5.1, 10.83, 30.71], [0.1, 7.02, 30.55], [-3.55, 7.52, 30.0]], "relaxed_positions_A": [[-2.22, 9.16, 8.22], [-4.43, 8.03, 7.43], [-4.43, 6.47, 9.77], [-2.22, 11.1, 9.94], [-2.22, 9.57, 12.1], [-4.43, 8.11, 12.1], [-4.43, 6.38, 14.31], [-2.22, 11.03, 14.31], [-2.22, 9.57, 16.53], [-4.43, 8.11, 16.53], [-4.43, 6.38, 18.74], [-2.22, 11.03, 18.74], [-2.22, 9.57, 20.96], [-4.43, 8.11, 20.96], [-4.44, 6.43, 23.22], [-2.21, 11.05, 23.19], [-2.23, 9.68, 25.48], [-4.42, 8.15, 25.45], [-4.42, 6.31, 27.56], [-2.18, 10.97, 27.78], [-6.65, 9.16, 8.22], [-0.0, 1.64, 7.43], [0.0, 0.09, 9.77], [2.21, 4.72, 9.94], [2.22, 3.19, 12.1], [0.0, 1.73, 12.1], [0.0, 0.0, 14.31], [2.22, 4.65, 14.31], [2.22, 3.19, 16.53], [0.0, 1.73, 16.53], [0.0, 0.0, 18.74], [2.22, 4.65, 18.74], [2.22, 3.19, 20.96], [0.0, 1.73, 20.96], [-4.44, 12.75, 23.16], [2.2, 4.64, 23.17], [-6.67, 9.55, 25.38], [-0.03, 1.67, 25.42], [-4.53, 12.38, 27.31], [2.11, 4.41, 27.66], [-2.22, 2.78, 8.22], [-0.0, 8.03, 7.43], [0.0, 6.47, 9.77], [-2.22, 4.72, 9.94], [-2.22, 3.19, 12.1], [0.0, 8.11, 12.1], [0.0, 6.38, 14.31], [-2.22, 4.65, 14.31], [-2.22, 3.19, 16.53], [0.0, 8.11, 16.53], [0.0, 6.38, 18.74], [-2.22, 4.65, 18.74], [-2.22, 3.19, 20.96], [0.0, 8.11, 20.96], [0.01, 6.4, 23.17], [-2.21, 4.7, 23.11], [-2.18, 3.23, 25.28], [-0.0, 8.22, 25.34], [0.06, 6.1, 27.05], [-2.2, 4.64, 27.46], [1.04, 4.52, 48.57], [-7.44, 7.72, 48.16], [-2.05, 3.84, 48.17], [-3.94, 6.99, 46.86], [-0.46, 4.56, 47.17], [1.54, 3.1, 47.16], [-0.65, 6.35, 46.23], [-5.59, 9.91, 46.22], [0.13, 3.27, 45.64], [2.22, 6.29, 43.42], [-5.01, 9.46, 42.95], [-1.31, 6.78, 42.95], [0.45, 3.75, 41.96], [-2.97, 6.21, 41.95], [-4.98, 7.67, 41.98], [-2.92, 4.42, 40.99], [-6.65, 7.12, 40.99], [-1.32, 1.2, 40.5], [0.9, 4.4, 38.25], [-7.36, 7.61, 37.76], [-2.22, 3.92, 37.75], [-3.98, 6.94, 36.78], [-0.55, 4.48, 36.76], [1.46, 3.02, 36.79], [-0.59, 6.27, 35.8], [-5.74, 9.97, 35.8], [0.01, 3.1, 35.32], [2.24, 6.28, 33.12], [-4.87, 9.39, 32.6], [-1.34, 6.76, 32.41], [0.48, 3.74, 31.74], [-2.97, 6.09, 31.42], [-4.95, 7.66, 31.55], [-2.83, 4.25, 30.55], [-6.68, 7.21, 30.61], [-1.21, 1.22, 30.24], [-5.61, 4.52, 48.57], [-0.79, 7.72, 48.16], [-4.27, 10.22, 48.17], [2.71, 6.99, 46.86], [-2.67, 10.94, 47.17], [-0.67, 9.48, 47.16], [-7.3, 6.35, 46.23], [-3.37, 3.53, 46.22], [-2.08, 9.65, 45.64], [-4.43, 6.29, 43.42], [-2.8, 3.08, 42.95], [-7.96, 6.78, 42.95], [-1.77, 10.13, 41.96], [3.68, 6.21, 41.95], [1.67, 7.67, 41.98], [-5.14, 10.8, 40.99], [-0.01, 7.12, 40.99], [-3.53, 7.59, 40.5], [-5.75, 4.4, 38.25], [-0.71, 7.61, 37.76], [-4.43, 10.3, 37.75], [2.67, 6.94, 36.78], [-2.77, 10.86, 36.76], [-0.76, 9.4, 36.79], [-7.24, 6.27, 35.8], [-3.52, 3.58, 35.8], [-2.21, 9.48, 35.32], [-4.41, 6.2, 32.91], [-2.91, 3.03, 32.62], [-7.85, 6.77, 32.63], [-1.74, 10.13, 31.44], [3.73, 6.21, 31.69], [1.69, 7.64, 31.65], [-5.1, 10.81, 30.71], [0.11, 7.02, 30.54], [-3.54, 7.53, 30.01]], "largest_force_eV_per_A": 0.027}, "run_times": ["structure search with the learned potential PET-MAD and D3 (132 atoms): 269 s on 16 vCPUs (AMD EPYC).", "r²SCAN+rVV10 potentials and edges of a bulk crystal in our DFT code, 2 runs (4 to 18 atoms): 5 to 7 s each on 16 vCPUs (AMD EPYC).", "HSE06 band edges of a bulk crystal in our DFT code, 2 runs (4 to 18 atoms): 8 to 23 s each on 16 vCPUs (AMD EPYC, Intel Xeon).", "r²SCAN+rVV10 relaxation of a slab in our DFT code, 5 runs (60 to 132 atoms): 39 to 333 s each on 16 vCPUs (AMD EPYC, Intel Xeon).", "r²SCAN+rVV10 single point of a slab in our DFT code, 5 runs (60 to 132 atoms): 71 to 807 s each on 16 vCPUs (Intel Xeon)."]}